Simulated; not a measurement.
{"material": "P6₃/mmc MgMoN₂(10-10) on I-42d CuAlTe₂(103)", "family": "junctions of semiconductors and insulators", "design": {"substrate": "CuAlTe2", "film": "MgMoN2", "fit": 1}, "method": "One abrupt interface between two stoichiometric slabs in vacuum, at 0 K, with the film strained to the substrate. Indices are on the axes of each space group's standard setting. Each crystal was relaxed beforehand in r²SCAN+rVV10 in VASP. The learned potential PET-MAD ranked its faces and endings, and with D3 chose the arrangement, and but for magnetic metals and some other magnets set the film's thinning and inner displacements and each slab's far face, which DFT holds as they are. r²SCAN+rVV10 in our DFT code (PAW, 480 eV, dipole correction) relaxed up to 6 Å on each side of the interface, and the same atoms of each slab alone, for up to three pairs of endings. The values are those of the pair with the highest work of separation less the cost of its two cuts, which is the potential's less what the bare slabs gain in DFT. Band edges are those of the unstrained bulk crystals in HSE06, plus any spin–orbit shift from r²SCAN in VASP, lined up by the atoms' potentials in each slab's middle, and followed to the interface along any field there.", "check_against_measurements": {"summary": "The valence offsets were compared with published measurements on 103 pairs, whatever face was measured, and the conduction offsets on 40, many of them derived from measured gaps. They were 0.91 and 0.93 eV off (root mean square). Half of the valence offsets were within 0.38 eV, but 19 missed by over 1 eV, and the worst by 3.9 eV. Sorted afterwards, those with a face that is said to be made neutral by a partly filled plane, or with a warning of a field, did no better than predicting no change, and those with a gap of over 6 eV were about 1.2 eV off. The work and the dipole are unchecked. About a fifth of the library was added after this comparison: most of its magnets, ordered alloys and semimetals, every crystal of over 24 atoms, and those with Pr, Nd or a noble gas.", "properties": {"valence offset": {"bar": "missed, with a mean error in a change of 0.92 eV, against a bar of 0.35 and 1.76 for predicting no change", "least_change_taken_as_resolved": "0.95 eV"}, "conduction offset": {"bar": "missed, with a mean error in a change of 0.70 eV, against a bar of 0.35 and 1.42 for predicting no change", "least_change_taken_as_resolved": "0.95 eV"}}}, "known_limit": "Our DFT code often warns that a k-mesh, which is shifted off Γ, lacks the crystal's symmetry. For 107 bulk crystals with that warning, the HSE06 gaps were within 0.1 eV of VASP's. Its effect on the slabs is untested.", "warnings": ["Nothing tests how far the two crystals would react in time, or whether this interface could be grown. Other faces, endings or oxygen contents can give very different values."], "caution": "Some of these results are doubtful; see the notes after them.", "substrate": {"formula": "CuAlTe2", "space_group": "I-42d", "lattice_lengths_A": [6.017, 6.017, 11.96], "face": "(103)", "cells_in_the_ending": 1, "outer_planes_before_relaxing": "Cu, Te at 0.4 Å, Cu at 0.8 Å, Te at 1.3 Å", "on_the_relaxed_bare_face": "each element's outermost atom lies at a depth of 0.0 Å for Te, 1.3 Å for Cu and 2.1 Å for Al", "hse06_gap_eV": 2.11, "r2scan_rvv10_gap_without_spin_orbit_coupling_eV": 1.69, "spin_orbit_coupling_included": true, "bare_ionisation_energy_eV": 5.69, "bare_electron_affinity_eV": 3.57}, "film": {"formula": "MgMoN2", "space_group": "P6_3/mmc", "lattice_lengths_A": [2.906, 2.906, 10.504], "face": "(10-10)", "cells_in_the_ending": 1, "outer_planes_before_relaxing": "Mo, N₂ at 0.8 Å, Mg₂ at 1.7 Å, MoN₂ at 2.5 Å", "on_the_relaxed_bare_face": "each element's outermost atom lies at a depth of 0.0 Å for Mo, 0.7 Å for N and 1.5 Å for Mg", "note": "The lattice lengths are the unstrained crystal's, and the bare levels the strained film's.", "hse06_gap_eV": 1.28, "r2scan_rvv10_gap_without_spin_orbit_coupling_eV": 0.87, "spin_orbit_coupling_included": true, "bare_ionisation_energy_eV": 3.48, "bare_electron_affinity_eV": 2.2}, "fit": "2 cells of MgMoN₂(10-10) on 1 of CuAlTe₂(103), with [1-210] along [010], in 65.2 Å² and 192 atoms; the film is strained by +3.5% and +3.1% in the plane and −1.3% along its normal", "values": {"valence_offset_eV": 0.36, "conduction_offset_eV": -0.47, "work_of_separation_J_per_m2": 1.25, "shortest_distance_across_A": 2.09, "interface_dipole_eV": -1.85, "alignment": "straddling (type I), with the lower conduction edge in MgMoN₂ and the higher valence edge in MgMoN₂"}, "standard_errors": {}, "definitions": {"valence_offset_eV": "The film's valence edge less the substrate's.", "conduction_offset_eV": "The film's conduction edge less the substrate's.", "work_of_separation_J_per_m2": "The energy to part the interface into two relaxed slabs, with the film still strained.", "shortest_distance_across_A": "The shortest distance between an atom of the substrate and one of the film.", "interface_dipole_eV": "How far joining raises the film's levels against the substrate's, from where a common vacuum level puts them."}, "search": ["the learned potential PET-MAD, with D3's dispersion, relaxed 32 placings of 2 pairs of endings, and has a work of separation of 1.24 J/m² for this one", "CuAlTe₂ ends, before relaxing and in one cell of its face, in Cu, Te at 0.4 Å, Cu at 0.8 Å, Te at 1.3 Å", "MgMoN₂ ends, before relaxing and in one cell of its face, in Mo, N₂ at 0.8 Å, Mg₂ at 1.7 Å, MoN₂ at 2.5 Å"], "other_endings": ["in the same DFT with CuAlTe₂ ending in Te, Al at 0.4 Å, Te at 0.8 Å, Al at 1.2 Å, which ranks 0.22 J/m² behind: valence offset +0.67 eV, conduction offset −0.16 eV, dipole −1.51 eV and work of separation 1.03 J/m², with a bare ionisation energy of 5.67 eV for CuAlTe₂ and Mo–Al nearest across (its joined cell's furthest atom, of Al, moved 0.80 Å; less sure, for next to no gap in the joined cell and states deep in a bare slab's gap)"], "bonding": "shortest distance across 2.09 Å (N–Cu, the film's atom first); contacts within 1.17 times their covalent radii and 0.7 Å of both atoms' shortest: N–Cu 1.5 per nm² at 2.09 Å, Mo–Al 3.1 per nm² at 2.62–3.20 Å, Mo–Cu 1.5 per nm² at 2.65 Å, Mo–Te 1.5 per nm² at 2.83 Å, Mg–Te 1.5 per nm² at 2.99 Å", "structure": {"cell_A": [[6.017, 0.0, 0.0], [-3.009, 10.827, 0.0], [0.0, 0.0, 57.6]], "symbols": "Te Al Te Al Te Cu Te Cu Te Al Te Al Te Cu Te Cu Te Al Te Al Te Cu Te Cu Te Al Te Al Te Cu Te Cu Te Al Te Al Te Cu Te Cu Te Al Te Al Te Cu Te Cu Mo N N Mg Mg Mo N N Mo N N Mg Mg Mo N N Mo N N Mg Mg Mo N N Mo N N Mg Mg Mo N N Mo N N Mg Mg Mo N N Mo N N Mg Mg Mo N N Mo N N Mg Mg Mo N N Mo N N Mg Mg Mo N N Mo N N Mg Mg N N Mo Mo N N Mg Mg Mo N N Mo N N Mg Mg Mo N N Mo N N Mg Mg Mo N N Mo N N Mg Mg Mo N N Mo N N Mg Mg Mo N N Mo N N Mg Mg Mo N N Mo N N Mg Mg Mo N N Mo N N Mg Mg Mo N N Mo N N Mg Mg N N Mo", "substrate_atoms": 48, "positions_from_the_learned_potential_A": [[1.38, 0.34, 7.17], [-0.58, 9.34, 8.42], [-1.58, 6.95, 8.06], [-0.42, 5.06, 9.37], [4.5, 2.77, 9.04], [0.2, 0.69, 9.39], [1.54, 9.52, 9.94], [3.12, 7.45, 10.24], [1.63, 5.41, 10.88], [3.04, 3.16, 11.16], [1.44, 1.14, 11.61], [0.03, 9.92, 12.04], [-1.5, 7.81, 12.4], [0.0, 5.75, 12.86], [4.57, 3.67, 13.27], [0.0, 1.59, 13.69], [1.5, 10.38, 14.13], [3.01, 8.26, 14.52], [1.45, 6.18, 14.94], [3.01, 4.1, 15.35], [1.5, 1.97, 15.74], [0.0, 10.77, 16.18], [-1.45, 8.69, 16.6], [0.0, 6.61, 17.01], [4.51, 4.57, 17.46], [0.0, 2.45, 17.84], [4.46, 0.37, 18.26], [3.01, 9.11, 18.67], [1.5, 6.99, 19.06], [3.01, 4.95, 19.5], [1.56, 2.87, 19.92], [3.01, 0.8, 20.34], [-1.5, 9.59, 20.78], [0.0, 7.46, 21.17], [4.49, 5.36, 21.58], [0.03, 3.29, 22.05], [4.46, 1.21, 22.42], [2.98, 10.03, 22.8], [1.64, 7.89, 23.11], [3.02, 5.8, 23.67], [1.5, 3.78, 24.19], [2.97, 1.62, 24.6], [-1.57, 10.3, 24.88], [0.39, 8.53, 25.33], [-1.38, 6.41, 25.58], [-0.49, 4.05, 25.85], [4.49, 1.88, 26.65], [2.39, 10.19, 26.43], [4.24, 2.87, 50.43], [2.74, 4.18, 49.83], [2.74, 1.57, 49.83], [1.23, 0.12, 49.02], [4.24, 5.63, 49.02], [2.74, 2.87, 48.15], [2.74, 6.95, 48.21], [2.74, 9.62, 48.21], [-1.77, 8.29, 47.45], [4.24, 4.17, 47.34], [4.24, 1.57, 47.34], [5.75, 0.14, 46.56], [2.74, 5.61, 46.56], [4.24, 2.87, 45.71], [-1.77, 7.01, 45.73], [-1.77, 9.56, 45.73], [2.74, 8.29, 44.91], [2.74, 4.18, 44.91], [2.74, 1.57, 44.91], [1.23, 0.16, 44.08], [4.24, 5.58, 44.08], [2.74, 2.87, 43.26], [2.74, 6.98, 43.25], [2.74, 9.59, 43.26], [-1.77, 8.29, 42.42], [4.24, 4.18, 42.42], [4.24, 1.57, 42.43], [5.75, 0.16, 41.6], [2.74, 5.58, 41.6], [4.24, 2.87, 40.78], [-1.77, 6.98, 40.77], [-1.77, 9.59, 40.77], [2.74, 8.29, 39.94], [2.74, 4.18, 39.94], [2.74, 1.57, 39.94], [1.23, 0.16, 39.11], [4.24, 5.58, 39.11], [2.74, 2.87, 38.29], [2.74, 6.98, 38.29], [2.74, 9.59, 38.29], [-1.77, 8.29, 37.46], [4.24, 4.18, 37.46], [4.24, 1.57, 37.46], [5.75, 0.16, 36.63], [2.74, 5.58, 36.63], [1.23, 2.87, 35.81], [1.24, 6.98, 35.8], [1.23, 9.59, 35.81], [2.74, 8.29, 34.97], [2.74, 4.18, 34.97], [2.74, 1.57, 34.98], [1.23, 0.16, 34.15], [4.24, 5.58, 34.15], [2.74, 2.87, 33.31], [2.74, 6.97, 33.35], [2.74, 9.6, 33.35], [-1.77, 8.29, 32.53], [4.24, 4.14, 32.49], [4.24, 1.59, 32.49], [5.74, 0.18, 31.66], [2.74, 5.55, 31.66], [1.23, 2.84, 30.77], [1.25, 6.99, 30.9], [1.24, 9.58, 30.89], [2.76, 8.28, 30.11], [2.74, 4.19, 30.02], [2.71, 1.54, 30.04], [1.23, 0.21, 29.19], [4.25, 5.48, 29.15], [2.74, 6.98, 28.47], [2.75, 9.55, 28.4], [-1.73, 8.23, 27.7], [1.23, 2.87, 50.43], [-0.27, 4.18, 49.83], [-0.27, 1.57, 49.83], [4.24, 0.12, 49.02], [1.23, 5.63, 49.02], [-0.27, 2.87, 48.15], [-0.27, 6.95, 48.21], [-0.27, 9.62, 48.21], [1.24, 8.29, 47.45], [1.24, 4.17, 47.34], [1.23, 1.57, 47.34], [2.74, 0.14, 46.56], [-0.27, 5.61, 46.56], [1.24, 2.87, 45.71], [1.24, 7.01, 45.73], [1.24, 9.56, 45.73], [-0.27, 8.29, 44.91], [-0.27, 4.18, 44.91], [-0.27, 1.57, 44.91], [4.24, 0.16, 44.08], [1.24, 5.58, 44.08], [-0.27, 2.87, 43.26], [-0.27, 6.98, 43.25], [-0.27, 9.59, 43.26], [1.23, 8.29, 42.42], [1.24, 4.18, 42.42], [1.23, 1.57, 42.43], [2.74, 0.16, 41.6], [-0.27, 5.58, 41.6], [1.23, 2.87, 40.78], [1.24, 6.98, 40.77], [1.23, 9.59, 40.77], [-0.27, 8.29, 39.94], [-0.27, 4.18, 39.94], [-0.27, 1.57, 39.94], [4.24, 0.16, 39.11], [1.24, 5.58, 39.11], [-0.27, 2.87, 38.29], [-0.27, 6.98, 38.29], [-0.27, 9.59, 38.29], [1.23, 8.29, 37.46], [1.24, 4.18, 37.46], [1.23, 1.57, 37.46], [2.74, 0.16, 36.63], [-0.27, 5.58, 36.63], [4.24, 2.87, 35.81], [-1.77, 6.98, 35.8], [-1.77, 9.59, 35.81], [-0.27, 8.29, 34.97], [-0.27, 4.18, 34.97], [-0.27, 1.57, 34.98], [4.24, 0.16, 34.15], [1.24, 5.58, 34.15], [-0.27, 2.87, 33.31], [-0.27, 6.97, 33.35], [-0.27, 9.6, 33.35], [1.24, 8.28, 32.53], [1.23, 4.14, 32.49], [1.23, 1.59, 32.5], [2.74, 0.19, 31.66], [-0.27, 5.55, 31.66], [4.24, 2.87, 30.78], [-1.78, 6.98, 30.91], [-1.78, 9.59, 30.9], [-0.28, 8.28, 30.12], [-0.27, 4.19, 30.02], [-0.26, 1.54, 30.04], [4.22, 0.27, 29.12], [1.24, 5.49, 29.21], [-0.26, 6.97, 28.53], [-0.28, 9.53, 28.47], [1.23, 8.22, 27.76]], "relaxed_positions_A": [[1.38, 0.34, 7.17], [-0.58, 9.34, 8.42], [-1.58, 6.95, 8.06], [-0.42, 5.06, 9.37], [4.5, 2.77, 9.04], [0.2, 0.69, 9.39], [1.54, 9.52, 9.94], [3.12, 7.45, 10.24], [1.63, 5.41, 10.88], [3.04, 3.16, 11.16], [1.44, 1.14, 11.61], [0.03, 9.92, 12.04], [-1.5, 7.81, 12.4], [0.0, 5.75, 12.86], [4.57, 3.67, 13.27], [0.0, 1.59, 13.69], [1.5, 10.38, 14.13], [3.01, 8.26, 14.52], [1.45, 6.18, 14.94], [3.01, 4.1, 15.35], [1.5, 1.97, 15.74], [0.0, 10.77, 16.18], [-1.45, 8.69, 16.6], [0.0, 6.61, 17.01], [4.51, 4.57, 17.46], [0.0, 2.45, 17.84], [4.46, 0.37, 18.26], [3.01, 9.11, 18.67], [1.5, 6.99, 19.06], [3.01, 4.95, 19.5], [1.56, 2.87, 19.92], [3.01, 0.8, 20.34], [-1.5, 9.59, 20.78], [0.0, 7.46, 21.17], [4.48, 5.36, 21.57], [0.02, 3.29, 22.05], [4.46, 1.2, 22.42], [2.98, 10.01, 22.77], [1.64, 7.88, 23.14], [3.07, 5.82, 23.67], [1.53, 3.8, 24.19], [2.98, 1.62, 24.61], [-1.62, 10.31, 24.9], [0.38, 8.63, 25.32], [-1.34, 6.39, 25.6], [-0.46, 4.03, 25.81], [4.49, 1.88, 26.67], [2.35, 10.17, 26.45], [4.23, 2.87, 50.46], [2.73, 4.18, 49.86], [2.73, 1.57, 49.86], [1.23, 0.12, 49.05], [4.23, 5.63, 49.05], [2.73, 2.87, 48.18], [2.73, 6.95, 48.24], [2.73, 9.62, 48.24], [-1.78, 8.29, 47.48], [4.24, 4.17, 47.37], [4.24, 1.57, 47.37], [5.74, 0.14, 46.59], [2.73, 5.61, 46.59], [4.24, 2.87, 45.74], [-1.78, 7.01, 45.76], [-1.78, 9.56, 45.76], [2.73, 8.29, 44.93], [2.73, 4.18, 44.94], [2.73, 1.57, 44.94], [1.23, 0.16, 44.11], [4.24, 5.58, 44.11], [2.73, 2.87, 43.29], [2.73, 6.98, 43.28], [2.73, 9.59, 43.28], [-1.78, 8.29, 42.45], [4.24, 4.18, 42.45], [4.23, 1.57, 42.46], [5.74, 0.16, 41.63], [2.73, 5.58, 41.63], [4.24, 2.87, 40.8], [-1.78, 6.98, 40.8], [-1.78, 9.59, 40.8], [2.73, 8.29, 39.97], [2.73, 4.18, 39.97], [2.73, 1.57, 39.97], [1.23, 0.16, 39.14], [4.24, 5.58, 39.14], [2.73, 2.87, 38.32], [2.73, 6.98, 38.32], [2.73, 9.59, 38.32], [-1.78, 8.29, 37.48], [4.24, 4.18, 37.49], [4.23, 1.57, 37.49], [5.74, 0.16, 36.66], [2.73, 5.58, 36.66], [1.23, 2.87, 35.84], [1.23, 6.98, 35.83], [1.23, 9.59, 35.83], [2.73, 8.29, 35.0], [2.73, 4.18, 35.0], [2.73, 1.57, 35.01], [1.23, 0.16, 34.18], [4.24, 5.58, 34.18], [2.73, 2.87, 33.34], [2.73, 6.98, 33.37], [2.73, 9.59, 33.37], [-1.78, 8.29, 32.55], [4.24, 4.15, 32.51], [4.24, 1.59, 32.51], [5.73, 0.17, 31.67], [2.74, 5.56, 31.68], [1.23, 2.85, 30.79], [1.23, 6.99, 30.92], [1.23, 9.58, 30.9], [2.74, 8.28, 30.1], [2.74, 4.19, 30.05], [2.71, 1.53, 30.07], [1.22, 0.2, 29.19], [4.23, 5.5, 29.16], [2.72, 6.98, 28.47], [2.75, 9.54, 28.4], [-1.74, 8.26, 27.69], [1.22, 2.87, 50.46], [-0.28, 4.18, 49.86], [-0.28, 1.57, 49.86], [4.24, 0.12, 49.05], [1.23, 5.63, 49.05], [-0.28, 2.87, 48.18], [-0.28, 6.95, 48.24], [-0.28, 9.62, 48.24], [1.23, 8.29, 47.48], [1.23, 4.17, 47.37], [1.23, 1.57, 47.37], [2.73, 0.14, 46.59], [-0.28, 5.61, 46.59], [1.23, 2.87, 45.74], [1.23, 7.01, 45.76], [1.23, 9.56, 45.76], [-0.28, 8.29, 44.93], [-0.28, 4.18, 44.94], [-0.28, 1.57, 44.94], [4.23, 0.16, 44.11], [1.23, 5.58, 44.11], [-0.28, 2.87, 43.29], [-0.28, 6.98, 43.28], [-0.28, 9.59, 43.28], [1.23, 8.29, 42.45], [1.23, 4.18, 42.45], [1.23, 1.57, 42.46], [2.73, 0.16, 41.63], [-0.28, 5.58, 41.63], [1.23, 2.87, 40.8], [1.23, 6.98, 40.8], [1.23, 9.59, 40.8], [-0.28, 8.29, 39.97], [-0.28, 4.18, 39.97], [-0.28, 1.57, 39.97], [4.23, 0.16, 39.14], [1.23, 5.58, 39.14], [-0.28, 2.87, 38.32], [-0.28, 6.98, 38.32], [-0.28, 9.59, 38.32], [1.23, 8.29, 37.48], [1.23, 4.18, 37.49], [1.23, 1.57, 37.49], [2.73, 0.16, 36.66], [-0.28, 5.58, 36.66], [4.24, 2.87, 35.84], [-1.78, 6.98, 35.83], [-1.78, 9.59, 35.83], [-0.28, 8.29, 35.0], [-0.28, 4.18, 35.0], [-0.28, 1.57, 35.01], [4.23, 0.16, 34.18], [1.23, 5.58, 34.18], [-0.28, 2.87, 33.34], [-0.28, 6.98, 33.37], [-0.28, 9.59, 33.37], [1.23, 8.29, 32.55], [1.23, 4.15, 32.51], [1.23, 1.59, 32.52], [2.73, 0.17, 31.68], [-0.28, 5.56, 31.68], [4.24, 2.87, 30.79], [-1.79, 6.99, 30.92], [-1.79, 9.59, 30.91], [-0.28, 8.28, 30.12], [-0.28, 4.2, 30.05], [-0.27, 1.53, 30.06], [4.21, 0.24, 29.14], [1.23, 5.51, 29.23], [-0.28, 7.0, 28.54], [-0.28, 9.51, 28.45], [1.21, 8.18, 27.76]], "largest_force_eV_per_A": 0.056}, "notes_on_the_results": {"warnings": ["In the slab of MgMoN₂, the elements' potentials have shifted from the bulk's by amounts that differ by 0.25 eV, and their mean places its edges.", "Alone, the slab of MgMoN₂ has states deep in its gap, as a face that isn't fully reconstructed does. Its bare levels, the dipole and the work may therefore be far from a real surface's, and so may the line-up where the crystals hardly bond.", "The joined cell has next to no gap in r²SCAN, so the offsets depend on how the states there are filled.", "Alone, the slab of CuAlTe₂ has rearranged, moving an atom of Cu by 2.7 Å. Its bare levels are that slab's, and the work is measured against it."]}, "run_times": ["structure search with the learned potential PET-MAD and D3 (192 atoms): 602 s on 16 vCPUs (AMD EPYC).", "r²SCAN+rVV10 potentials and edges of a bulk crystal in our DFT code, 2 runs (8 atoms): 4 to 8 s each on 16 vCPUs (AMD EPYC).", "HSE06 band edges of a bulk crystal in our DFT code, 2 runs (8 atoms): 5 to 17 s each on 16 vCPUs (AMD EPYC).", "r²SCAN+rVV10 relaxation of a slab in our DFT code, 5 runs (48 to 192 atoms): 77 to 1,472 s each on 16 vCPUs (AMD EPYC).", "r²SCAN+rVV10 single point of a slab in our DFT code, 5 runs (48 to 192 atoms): 33 to 401 s each on 16 vCPUs (AMD EPYC)."]}